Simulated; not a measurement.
{"formula": "LaCuGe", "space_group": "P6_3/mmc", "property": "orbital make-up of the electronic states", "method": {"name": "r²SCAN, with Löwdin's projections of the states", "program": "our DFT code", "known_error": "In our tests on 61 crystals, our DFT code and VASP agreed within 0.05 eV on a centre and 1 point on a share nine times in ten, but another choice of orbitals often changes a share by 10 to 60% of itself, and typically moves a centre by 0.1 eV, or by 0.3 for an early metal's d and 0.7 for a metal's p."}, "notes": ["Our DFT code projects the states on free atoms' orbitals, made orthogonal by Löwdin's method, and our own script averages over energy, so counts and shares are approximate.", "A shell's centre is the mean energy of the middle 80% of its filled states, over all its element's atoms, and its marks are the means around their 10% and 90% points. Its count includes its share of the bonds, so a formally empty shell has one too.", "Energies are from the Fermi level, and states are counted down to −12 eV, or −17 for La 5d, Ge 4s and Ge 4p. A shell may have gaps between its marks, so its centre is a mean and needn't be a level. Weight in a distant band can pull a mark far out, and the centre too.", "Densities of states are of both spins, and are converged to about 5%, except beside narrow peaks and in dips. Those at the Fermi level are averaged over about 0.1 eV, so beside a steep edge they take in its tail.", "The rest of the states lies in shells that aren't named, such as most elements' outer s, or in no orbital, as between the atoms. Most metals' empty p shells aren't projected on, so their neighbours' counts and shares take in part of that weight.", "The d shell of La is wide enough to take in part of the neighbours' states, so its weight in the filled states and at the Fermi level can be too high.", "The f shell of La is empty in the free atom, so its count is mixed in from other states, and its weight in the filled states and at the Fermi level depends much on the projection."], "caution": "The crystal's structure or ground state is in some doubt; see the notes after the results.", "structure": {"cell": {"a": 4.309, "c": 8.22}, "sites": [["La", "2a", 0, 0, 0], ["Cu", "2c", "1/3", "2/3", 0.25], ["Ge", "2d", "1/3", "2/3", 0.75]], "relaxed_in": "r²SCAN", "starting_structure": "a guess, made by putting other elements into a known structure and scaling its cell"}, "values": {"filled_shells": {"La 5d": {"electrons_per_atom": 2.0, "centre_eV": -2.57, "lower_mark_eV": -7.3, "upper_mark_eV": -0.7}, "La 4f": {"electrons_per_atom": 0.2, "centre_eV": -1.74, "lower_mark_eV": -4.6, "upper_mark_eV": -0.6}, "Cu 3d": {"electrons_per_atom": 9.7, "centre_eV": -3.33, "lower_mark_eV": -3.9, "upper_mark_eV": -2.5}, "Ge 4s": {"electrons_per_atom": 1.4, "centre_eV": -8.56, "lower_mark_eV": -9.1, "upper_mark_eV": -5.4}, "Ge 4p": {"electrons_per_atom": 3.3, "centre_eV": -2.2, "lower_mark_eV": -4.4, "upper_mark_eV": -0.8}}, "states_at_the_fermi_level_per_eV_per_atom": 0.19, "mean_states_per_eV_per_atom_in_ranges_from_the_fermi_level": {"−1.5 to 0 eV": 0.6, "−0.3 to 0 eV": 0.094, "0 to 0.3 eV": 0.82, "0 to 1.5 eV": 0.48}, "shares_at_the_fermi_level_percent": {"La 5d": 63, "Ge 4p": 16, "Cu 3d": 7, "La 4f": 3, "the rest": 10}, "states_at_the_fermi_level_per_eV_per_atom_of_its_element": {"La 5d": 0.36, "La 4f": 0.019, "Cu 3d": 0.04, "Ge 4s": 0.002, "Ge 4p": 0.087}}, "ground_state": {"method": "r²SCAN", "program": "our DFT code", "energy_above_hull_meV_per_atom": 0, "magnetic_order": "none"}, "notes_on_the_results": {"notes": ["Within 1.5 eV of the Fermi level the density of states, per eV and atom and averaged over about 0.1 eV, is highest (1.44) at −0.90 eV. It stays above half of that from −1.18 to −0.68 eV. Within 1.5 eV of the Fermi level it is lowest (0.083) at −0.20 eV.", "The remaining notes are on the crystal's structure and ground state.", "The crystal's relaxation began in space group P6_3mc with 6 atoms in the primitive cell, and ended within 0.03 Å of the higher symmetry of space group P6_3/mmc.", "Learned potentials relaxed some other structures of this formula and put them higher, and DFT didn't calculate them, so one may still be lower."]}, "run_times": {"this_property": ["Our DFT code, r²SCAN single point with density of states (6 atoms, 500 k-points, 2,592-point k-mesh for the density of states): 58 s on 4 vCPUs (Intel Xeon)."]}}